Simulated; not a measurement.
{"property": "migration barrier, by several methods", "host": "NaF", "host_structure": "rock-salt", "defect": "vacancy of F", "charge": 1, "unpaired_electrons": 0, "definition": "One hop of an atom of F into the fully charged vacancy, over the shortest distance between two sites of that element (in r²SCAN's perfect crystal, 3.25 Å), counted from the lower of its two ends. It had one elastic band, and no other path or form was sought, so it needn't be the barrier to long-range diffusion. That charge needn't be the stable one.", "in_every_method": "The structures are r²SCAN's, in fixed supercells on the host's r²SCAN lattice, and the other methods' values are at those. A method shares the doubts of those that it builds on. There is no zero-point, thermal or spin–orbit term, and the two functionals have no added dispersion term. The supercells have no spin polarisation. A charged cell has a uniform background, and no correction, which would nearly cancel in a barrier.", "check_against_measurements": "The measured barriers were in cubic halides, LiH, MgO and SrTiO₃, and all but one were under 1 eV, so they say little of other oxides, nitrides or higher charges, whose errors may be several times as large.", "methods": [{"method": "r²SCAN", "program": "dft", "how": "Plane-wave PAW DFT at 520 eV, in 216 sites. The structures were relaxed with Γ alone, and the value is from single points with one mean-value k-point.", "known_error": "It missed 18 measured barriers of vacancies in simple salts and oxides by 0.10 eV on average (at worst 0.34 too low).", "barrier_eV": 0.85, "energies_of_the_band's_images_as_relaxed_eV": [0.0, 0.16, 0.62, 0.84, 0.62, 0.16, 0.0]}, {"method": "HSE06", "program": "dft", "how": "r²SCAN's value, plus the change from r²SCAN to HSE06 in self-consistent single points, in 64 sites at 520 eV with one mean-value k-point.", "known_error": "It missed 18 measured barriers of vacancies in simple salts and oxides by 0.12 eV on average (at worst 0.38 too low).", "barrier_eV": 0.82}, {"method": "RPA+ on r²SCAN's orbitals", "program": "dft", "how": "r²SCAN's value, plus the change from r²SCAN to exact exchange with random-phase correlation and a local short-range correction, evaluated once on r²SCAN's orbitals. That is for the whole cell of 64 sites at 500 eV, without the cores' correlation, at the one k-point (½, ½, 0).", "known_error": "It missed 18 measured barriers of vacancies in simple salts and oxides by 0.09 eV on average (at worst 0.33 too low). Another k-point moved its change by up to 0.24 eV in a test with a small gap, and by 0.03 or less in four others.", "barrier_eV": 0.87, "each_run_with_its_scf": ["5.7 minutes on 32 vCPUs, with 13 GiB", "5.5 minutes on 32 vCPUs, with 13 GiB"]}, {"method": "RPA+ on HSE06's orbitals", "program": "dft", "how": "HSE06's value, plus the change from HSE06 to exact exchange with random-phase correlation and a local short-range correction, evaluated once on HSE06's orbitals. That is for the whole cell of 64 sites at 500 eV, without the cores' correlation, at the one k-point (½, ½, 0).", "known_error": "It missed 18 measured barriers of vacancies in simple salts and oxides by 0.09 eV on average (at worst 0.34 too low). Other k-points moved its change by up to 0.05 eV in five hops in Si and Ge.", "barrier_eV": 0.86, "each_run_with_its_scf": ["7.1 minutes on 32 vCPUs, with 14 GiB", "6.8 minutes on 32 vCPUs, with 14 GiB"]}, {"method": "CCSD(T) embedded in RPA+", "program": "dft", "how": "The value in RPA+ on HSE06's orbitals, plus the change when coupled cluster with singles, doubles and perturbative triples replaces it for 64 electrons on and around 1 F and 7 Na, in the same cell and at the same k-point. It keeps about 8 to 11 virtual natural orbitals for each occupied one, with an MP2 correction for more. The rest of the crystal stays in RPA+.", "known_error": "It missed 18 measured barriers of vacancies in simple salts and oxides by 0.09 eV on average (at worst 0.34 too low). A larger region or more virtual orbitals moved it by up to 0.03 eV in five simple closed-shell hops.", "barrier_eV": 0.86, "each_run_with_its_scf_and_rpa": ["29.4 minutes on 32 vCPUs, with 41 GiB", "30.6 minutes on 32 vCPUs, with 42 GiB"]}], "warnings_in_those_runs": {"correlation_precision": "With these settings, the correlated method runs partly below double precision."}, "structures": {"about": "r²SCAN's places in the smaller cell, in Å, of the atoms near the change, at the minimum and then at the saddle, where like atoms are paired by nearness. A star marks CCSD(T)'s region.", "unit_cell_ang": [[4.595, 0.0, 0.0], [0.0, 4.595, 0.0], [0.0, 0.0, 4.595]], "supercell_ang": [[9.189, 0.0, 0.0], [0.0, 9.189, 0.0], [0.0, 0.0, 9.189]], "atoms": ["F* 0.00 0.00 0.00 → 1.10 -0.04 1.10", "Na* -0.21 0.00 2.25 → -0.33 0.00 2.52", "Na* 2.25 0.00 -0.21 → 2.52 0.00 -0.33", "Na* -0.06 2.30 -0.06 → 0.04 2.34 0.04", "Na* -0.06 -2.30 -0.06 → 0.05 -2.32 0.05", "Na* -2.35 0.00 -0.07 → -2.42 0.00 -0.03", "Na* -0.07 0.00 -2.35 → -0.03 0.00 -2.42", "Na* 2.25 -2.46 2.24 → 2.14 -2.32 2.14", "Na 2.25 2.46 2.24 → 2.15 2.34 2.15", "F 0.00 -2.25 2.24 → -0.13 -2.32 2.33", "F 2.25 -2.24 0.00 → 2.33 -2.32 -0.14", "F 0.00 2.24 2.24 → -0.13 2.31 2.32", "F 2.25 2.25 0.00 → 2.32 2.31 -0.13", "F -2.35 0.00 2.25 → -2.43 0.00 2.25", "F 2.25 0.00 -2.35 → 2.25 0.00 -2.43", "F -2.35 2.29 -0.04 → -2.26 2.24 -0.02", "F -0.04 2.29 -2.35 → -0.02 2.24 -2.26", "F -2.35 -2.29 -0.04 → -2.26 -2.24 -0.02", "F -0.04 -2.29 -2.35 → -0.02 -2.24 -2.26"]}, "run_times": ["r²SCAN relaxation of the crystal, in the DFT code (8 atoms): 11 s on 16 vCPUs (AMD EPYC).", "r²SCAN relaxation, in the DFT code, 4 runs (63 to 215 atoms): 8 to 29 s each on 16 vCPUs (AMD EPYC).", "r²SCAN elastic band, in the DFT code, 2 runs (63 to 215 atoms): 24 to 93 s each on 32 vCPUs (AMD EPYC).", "r²SCAN single point, in the DFT code, 4 runs (63 to 215 atoms): 7 to 31 s each on 16 vCPUs (AMD EPYC).", "HSE06 single point, in the DFT code, 2 runs (63 atoms): 17 to 20 s each on 16 vCPUs (AMD EPYC).", "RPA+ single point on r²SCAN's orbitals, in the DFT code, 2 runs (63 atoms): 330 to 343 s each on 32 vCPUs (AMD EPYC).", "RPA+ single point on HSE06's orbitals, in the DFT code, 2 runs (63 atoms): 407 to 429 s each on 32 vCPUs (AMD EPYC).", "CCSD(T) within RPA+ single point on HSE06's orbitals, in the DFT code, 2 runs (63 atoms): 1,766 to 1,837 s each on 32 vCPUs (AMD EPYC)."]}